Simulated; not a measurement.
{"reaction": "Ru(C6H6) + Si(OH)(NH2)3 → RuH(OSi(NH2)3)(C6H6)", "site": "Si(OH)(NH2)3 stands for a silanol on nitride. The surface is silicon nitride.", "fragment": "Ru(C6H6) is a fragment of the precursor Ru(C6H6)(chd), and the cost of making it is left out.", "what": "Oxidative addition. It breaks H–O, and makes Ru–H and Ru–O.", "abbreviations": {"chd": "1,3-cyclohexadiene, C6H8", "C6H6": "benzene, C6H6"}, "about": "In area-selective deposition, unwanted growth often starts at a few sites or flaws of the surface that should stay bare. This is one first reaction at such a site, of a precursor, a fragment of one, an inhibitor, a co-reactant or a by-product. The second reactant is a small molecule that stands for one site of a surface, and its other groups only cap the bonds that would go on into the solid. It's free in the gas, so it lacks the solid's stiffness, crowding and neighbouring sites, and a cap that bends round and binds can set a value or a trend. Each molecule is taken as a monomer, though some dimerise, as many of Al's do. The entropies and rates are those of two free molecules, so they don't give a chance of sticking to a surface. The reaction was listed by rule, so the same pair may react faster in another way, and its molecules may never have been made. A complex may be held by a cap, and needn't be the lowest. Formulas show which atoms were joined at the start, and no multiple bonds.", "method": {"program": "PySCF 2.15.1, in Gaussian basis sets with density fitting. Elements beyond Kr have scalar-relativistic core potentials, and lighter ones no relativity.", "search": "The learned potential OrbMol-v2 searched each molecule's shapes, conformers and spins. It sought the path from random guesses with the bonds half made, and by drawing the free molecules together, and followed each saddle down on both sides. Isomers of one complex are taken to interconvert freely.", "structures": "The lowest few forms of each molecule and the lowest path's saddles were relaxed in ωB97X-D3(BJ), in def2-TZVP with def2-SVP on C and H. So were that path's intermediates, and the reactants' complex and the deepest one where the potential binds them by over 34 kJ/mol, in one whole spin. That functional also gave the harmonic vibrations (by finite differences), the dipoles, the Mayer bond orders and the Hirshfeld charges, whose free atoms are spherical, spin-restricted Hartree–Fock ones. A structure that is marked as repeated is ωB97X-V's instead, as are its vibrations.", "energies": "Single points on those structures in def2-TZVPD, with no counterpoise correction. ωB97M-V is the main method, and each molecule has the spin that is lowest in it. Open shells are unrestricted, and so is a singlet saddle, pair's complex or molecule with a partly filled d shell, where ωB97X-D3(BJ) finds that lower. Those states were tested for stability only in that functional, from which the others start. The d⁰ molecules of Cr, Ru and Os were tested too, unless a doubt says otherwise, but are taken as open shells only where all four functionals prefer that by 8 kJ/mol or more, since exact exchange favours it. Other singlet molecules are restricted and untested. r²SCAN has no exact exchange, and usually puts barriers too low. Spin–orbit coupling is left out, but for the levels of free O, OH and halogen atoms, which are from separate first-order PBE0 runs in our DFT code.", "thermal_terms": "Ideal gases at 1 bar, of rigid rotors with unscaled harmonic vibrations, each in one conformer. The entropy of modes under about 100 cm⁻¹ is damped by Grimme's formula. All the methods share these terms.", "rates": "Transition-state theory from the free reactants over each saddle, with Eckart's tunnelling. That is in series with their meeting, as hard spheres 5 Å across, and with the products' parting, by detailed balance with such a meeting (or for a single product, with its falling apart at kT/h). They're forward rates, in the limit of high pressure, with any complex in a steady state. An error of 10 kJ/mol changes one eightfold at 300 °C. The shared entropies' error can be tenfold too, and isn't in the spread."}, "known_errors": ["Against measurements on small molecules, ωB97M-V missed three of our five marks. Its reaction enthalpies are off by 7 kJ/mol on average (8%) in 27 cases with no transition metal, which passed, and by 20 (24%) in 14 with one, which missed. Its 16 rates of abstraction are off threefold on average, which passed. Its 12 other rates are off twentyfold, and their changes between like cases by 106%, which missed. The worst are its only two of transition metals: Ti(NMe2)4 with NH3 is ten million times too slow, for no known reason, and Fe(CO)4 with H2, which changes spin, 20,000 times too fast. Its 20 activation energies are off by 7 kJ/mol (42%), which missed. In that order CCSD(T), which lacks that Ti case, is off by 6%, 16%, elevenfold, eightfold and 21%. Four more cases have no calculated rate. Nearly all the rates are of silanes and germanes, and none is of Mo, W, Ru, Rh or Ir, nor of an exchange between centres, a silylation, an addition to an oxo or a transfer of O.", "In 47 random cases with a rate, most of them small, a separate search from other random starts gave one over ten times higher in 1 (2%), by 300,000 times, and over ten times lower in 2.", "DFT refines only the potential's lowest saddle for a stage, unless that fails. ", "No site's model was checked against a measurement on a surface. So a small difference between two sites may be chance."], "molecules": {"Ru(C6H6)": {"repeated": "So it was repeated in ωB97X-V, which gave any structure and vibrations here. ", "spin": "triplet", "other_spins_over_it_kJ_mol": {"singlet, as one determinant that mixes spins (⟨S²⟩ is 1.01 in ωB97M-V), so the pure spin's gap can be twice this": {"ωB97M-V": 33.9, "PW6B95-D3(BJ)": 31.0, "PBE0-D3(BJ)": 33.7, "r²SCAN-D4": 37.4}}, "charges_e": ["Ru +0.20"], "dipole_D": 0.64, "symmetry_number": 6}, "Si(OH)(NH2)3": {"spin": "singlet", "reacting_bonds": ["H–O 0.96 Å, order 0.94"], "dipole_D": 1.44, "symmetry_number": 1}, "RuH(OSi(NH2)3)(C6H6)": {"search": "This form is from a further search, which drew its ligands' loose donor atoms to the metal. It's 76 kJ/mol under the first search's in ωB97M-V, from which the path was sought.", "spin": "singlet", "reacting_bonds": ["Ru–H 1.60 Å, order 0.87", "Ru–O 2.09 Å, order 0.53"], "charges_e": ["Ru +0.36"], "dipole_D": 2.83, "symmetry_number": 1}}, "the_parted_bond_in_the_product": "H–O 2.54 Å, order 0.00", "reaction_enthalpy_at_298_K_kJ_mol": {"ωB97M-V": -216.9, "PW6B95-D3(BJ)": -217.7, "PBE0-D3(BJ)": -217.7, "r²SCAN-D4": -253.0, "range": "36.1 kJ/mol, 16% of their mean size", "signs": "agree"}, "of_which_zero_point_kJ_mol": 8.2, "reaction_entropy_at_298_K_J_mol_K": -201.2, "ωB97M-V_reaction_free_energy_at_1_bar_kJ_mol": {"100 °C": -141.0, "200 °C": -119.6, "300 °C": -98.1, "400 °C": -76.5}, "paths": [{"whole_spin": "singlet", "tries": 112, "path": "The lowest found. A lower one may exist.", "stages": [{"saddle_between": "the reactants' complex and the product, by descents on the potential, whose saddle is like this one", "imaginary_mode_cm-1": "1150i", "enthalpy_over_the_free_reactants_at_298_K_kJ_mol": {"ωB97M-V": -67.0, "PW6B95-D3(BJ)": -72.1, "PBE0-D3(BJ)": -73.1, "r²SCAN-D4": -99.0, "range": "32.0 kJ/mol, 41% of their mean size", "signs": "agree"}, "of_which_zero_point_kJ_mol": -1.4, "entropy_at_298_K_J_mol_K": -196.2, "parting": ["H–O 1.20 Å, order 0.46"], "forming": ["Ru–H 1.71 Å, order 0.50", "Ru–O 2.24 Å, order 0.30"], "other_bonds_between_the_two": ["Ru–N 2.19 Å, order 0.42"], "charge_on_the_first_reactants_atoms_e": 0.06, "structure_Å": "Ru 0.00 0.00 0.00; C 1.94 0.70 -0.74; H 2.17 1.37 -1.58; C 1.80 -0.70 -0.95; H 1.87 -1.11 -1.96; C 1.51 -1.58 0.14; H 1.39 -2.65 -0.06; C 1.40 -1.09 1.47; H 1.24 -1.76 2.31; C 1.40 0.32 1.63; H 1.18 0.75 2.61; C 1.71 1.22 0.56; H 1.74 2.29 0.74; N -4.25 -0.39 -0.45; H -5.04 -0.46 0.17; H -4.49 -0.12 -1.39; Si -2.63 -0.60 0.04; N -2.61 -1.86 1.19; H -3.20 -2.67 1.03; H -1.72 -2.12 1.58; N -1.86 0.77 0.87; H -2.09 1.71 0.56; H -1.91 0.74 1.88; O -1.69 -0.68 -1.30; H -1.01 0.31 -1.35"}]}, {"whole_spin": "triplet", "tries": 224, "path": "The lowest found. A lower one may exist.", "stages": [{"imaginary_mode_cm-1": "699i", "enthalpy_over_the_free_reactants_at_298_K_kJ_mol": {"ωB97M-V": 10.7, "PW6B95-D3(BJ)": 2.2, "PBE0-D3(BJ)": -3.0, "r²SCAN-D4": -39.3, "range": "50.0 kJ/mol, 362% of their mean size", "signs": "differ"}, "of_which_zero_point_kJ_mol": -5.9, "entropy_at_298_K_J_mol_K": -173.3, "parting": ["H–O 1.68 Å, order 0.14"], "forming": ["Ru–H 1.61 Å, order 0.76", "Ru–O 2.60 Å, order 0.28"], "other_bonds_between_the_two": ["Ru–N 2.16 Å, order 0.45"], "charge_on_the_first_reactants_atoms_e": 0.31, "spin_on_them": 1.5, "structure_Å": "Ru 0.00 0.00 0.00; C 0.88 -2.14 0.23; H 0.74 -2.87 1.03; C 0.00 -2.13 -0.87; H -0.81 -2.86 -0.93; C 0.13 -1.12 -1.86; H -0.57 -1.07 -2.69; C 1.22 -0.19 -1.80; H 1.33 0.58 -2.57; C 2.17 -0.26 -0.74; H 2.99 0.45 -0.69; C 1.94 -1.18 0.31; H 2.60 -1.19 1.17; N 1.79 1.92 2.44; H 2.35 2.73 2.67; H 2.36 1.24 1.96; Si 0.23 2.26 1.77; N -0.58 0.65 1.97; H -0.27 0.12 2.78; H -1.59 0.73 2.01; N -0.45 3.46 2.77; H -0.20 3.61 3.73; H -0.98 4.22 2.37; O 0.02 2.59 0.22; H -0.59 1.33 -0.70"}], "lowest_complexes_found": [{"what": "the reactants' complex", "enthalpy_over_the_free_reactants_at_298_K_kJ_mol": {"ωB97M-V": -112.7, "PW6B95-D3(BJ)": -111.1, "PBE0-D3(BJ)": -116.3, "r²SCAN-D4": -129.7, "range": "18.6 kJ/mol, 16% of their mean size", "signs": "agree"}, "entropy_at_298_K_J_mol_K": -167.9, "parting": ["H–O 0.97 Å, order 0.89"], "forming": ["Ru–H 2.73 Å, order 0.04", "Ru–O 3.38 Å, order 0.00"], "other_bonds_between_the_two": ["Ru–N 2.24 Å, order 0.36"], "charge_on_the_first_reactants_atoms_e": -0.08, "spin_on_them": 1.92}]}], "rates": {"whole_spin": "singlet", "°C": [100, 200, 300, 400], "log10_rate_constant_cm3_per_molecule_and_s": {"ωB97M-V": [-9.6, -9.7, -10.6, -11.4], "PW6B95-D3(BJ)": [-9.6, -9.6, -10.2, -11.0], "PBE0-D3(BJ)": [-9.6, -9.6, -10.1, -10.9], "r²SCAN-D4": [-9.5, -9.5, -9.5, -9.5], "range": [0.1, 0.2, 1.1, 1.9]}, "ωB97M-V_log10_chance_per_collision": [0.0, -0.2, -1.1, -2.0], "ωB97M-V_limited_at_300_°C_by": "a saddle", "ωB97M-V_tunnelling_factor_at_the_highest_saddle": [1.0, 1.0, 1.0, 1.0]}, "doubts": ["Some of these results are doubtful; see the notes after them."], "notes_on_the_results": {"doubts": ["In the product the new group has bent back and binds the metal again (Ru–N 2.14 Å, order 0.49), which lowers its enthalpy and entropy. A surface may not allow that, unless it's by a neighbouring group of the site itself.", "The highest saddle is also held by another of the model's groups (Ru–N 2.19 Å, order 0.42). Unless that is a neighbouring group of the site itself, a surface may not offer it, so the saddle may lie too low.", "The rate is the singlet path's, which the reactants in their lowest spins can reach only by a change of spin. That crossing wasn't calculated, and can make it far slower.", "The triplet path, which the reactants enter with no crossing, gives a log10 rate constant of -16.4 at 300 °C in ωB97M-V, which is what would remain if they never crossed on the way in.", "Its highest saddle lies below the free reactants in electronic energy, where transition-state theory overstates the rate. No barrier was sought on the way into the complex before it."]}, "run_times": ["search over shapes, conformers and spins, with the learned potential OrbMol-v2, 2 runs (12 to 13 atoms): 25 to 73 s each on 4 vCPUs (AMD EPYC, Intel Xeon).", "ωB97X-D3(BJ) relaxations and vibrations, and single points in four functionals, in PySCF, 2 runs (12 to 13 atoms): 212 to 1,203 s each on 8 vCPUs (AMD EPYC).", "search over shapes, conformers and spins, with the learned potential OrbMol-v2 (25 atoms): 161 s on 16 vCPUs (AMD EPYC).", "ωB97X-D3(BJ) relaxations and vibrations, and single points in four functionals, in PySCF, 3 runs (25 atoms): 3,248 to 9,489 s each on 16 vCPUs (AMD EPYC).", "search for a reaction's path, with the learned potential OrbMol-v2, 3 runs (25 atoms): 860 to 1,045 s each on 16 vCPUs (AMD EPYC).", "ωB97X-D3(BJ) saddle search and vibrations, and single points in four functionals, in PySCF, 2 runs (25 atoms): 2,610 to 4,838 s each on 16 vCPUs (AMD EPYC, Intel Xeon).", "ωB97X-D3(BJ) relaxation of a complex, its vibrations, and single points in four functionals, in PySCF (25 atoms): 4,245 s on 16 vCPUs (Intel Xeon).", "ωB97X-V relaxations and vibrations, and single points in four functionals, in PySCF (13 atoms): 893 s on 16 vCPUs (AMD EPYC).", "search for forms with a further donor on the metal, with the learned potential OrbMol-v2 (25 atoms): 89 s on 8 vCPUs (Intel Xeon)."]}